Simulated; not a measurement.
{"formula": "FrHTe", "space_group": "Amm2", "property": "orbital make-up of the electronic states", "method": {"name": "r²SCAN+rVV10, with Löwdin's projections of the states", "program": "our DFT code", "known_error": "In our tests on 61 crystals, our DFT code and VASP agreed within 0.05 eV on a centre and 1 point on a share nine times in ten, but another choice of orbitals often changes a share by 10 to 60% of itself, and typically moves a centre by 0.1 eV, or by 0.3 for an early metal's d and 0.7 for a metal's p."}, "notes": ["Our DFT code projects the states on free atoms' orbitals, made orthogonal by Löwdin's method, and our own script averages over energy, so counts and shares are approximate.", "A shell's centre is the mean energy of the middle 80% of its filled states, over all its element's atoms, and its marks are the means around their 10% and 90% points. Its count includes its share of the bonds, so a formally empty shell has one too.", "Energies are from the valence-band top, and states are counted down to −12 eV, or −17 for Te 5s and Te 5p. A shell may have gaps between its marks, so its centre is a mean and needn't be a level. Weight in a distant band can pull a mark far out, and the centre too.", "The shares of the highest filled and the lowest empty state are means over any states that are degenerate with them. Those within 0.3 eV can differ, since a flatter band nearby can outweigh that state.", "The rest of the states lies in shells that aren't named, such as most elements' outer s, or in no orbital, as between the atoms. Most metals' empty p shells aren't projected on, so their neighbours' counts and shares take in part of that weight.", "These states are calculated without spin–orbit coupling, which would split Te 5p.", "The remaining notes are on the crystal's structure and ground state.", "Nearly all the compounds of Fr from which the hull is built are copies of like elements' compounds, so a missing competing phase is likelier than usual.", "Without spin–orbit coupling, a narrow gap in r²SCAN+rVV10 of a compound of Sb, Te, Hg or Tl can be too wide as well as too narrow."], "values": {"filled_shells": {"H 1s": {"electrons_per_atom": 1.0, "centre_eV": -7.63, "lower_mark_eV": -8.5, "upper_mark_eV": -6.8}, "Te 5s": {"electrons_per_atom": 1.9, "centre_eV": -10.25, "lower_mark_eV": -11.5, "upper_mark_eV": -8.1}, "Te 5p": {"electrons_per_atom": 4.8, "centre_eV": -1.49, "lower_mark_eV": -3.9, "upper_mark_eV": -0.3}}, "shares_within_0.3_eV_of_the_valence_band_top_percent": {"Te 5p": 95, "the rest": 5}, "shares_within_0.3_eV_of_the_conduction_band_bottom_percent": {"Te 5p": 84, "Te 5s": 9, "H 1s": 1, "the rest": 6}, "shares_of_the_highest_filled_state_percent": {"Te 5p": 96, "the rest": 4}, "shares_of_the_lowest_empty_state_percent": {"Te 5p": 81, "Te 5s": 10, "H 1s": 2, "the rest": 7}}, "structure": {"cell": {"a": 6.507, "b": 6.161, "c": 10.9}, "sites": [["Fr", "2a", 0, 0, 0], ["Fr", "2b", 0.5, 0, 0.3381], ["H", "4d", 0, 0.0611, 0.3028], ["Te", "4c", 0.2839, 0, 0.669]], "relaxed_in": "r²SCAN+rVV10", "starting_structure": "a guess, made by putting other elements into another crystal's structure, with its cell estimated from like compounds, by learned potentials and a fit to DFT's volumes"}, "ground_state": {"method": "r²SCAN+rVV10", "program": "our DFT code", "energy_above_hull_meV_per_atom": 13, "magnetic_order": "none"}, "run_times": {"this_property": ["Our DFT code, r²SCAN+rVV10 single point with density of states (6 atoms, 180 k-points, 1,089-point k-mesh for the density of states): 37 s on 16 vCPUs (Intel Xeon)."]}}